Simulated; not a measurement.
{"formula": "Ba2Cu2AlF12", "space_group": "P-1", "property": "Bader charges", "method": {"name": "r²SCAN, with Bader's analysis of the density", "program": "our DFT code", "known_error": "In our tests on over 100 crystals, our DFT code's and VASP's mean charges of an element differed by 0.01 e in the median, and by about 0.3 e at most, in perchlorates, where our DFT code's match a calculation with all the electrons."}, "notes": ["Sites are numbered by element in the order of the structure's list, and are given only where an element's atoms differ by 0.05 e or more.", "A Bader charge is not an oxidation state: in a salt it's usually smaller, and in an alloy it also counts how the atoms share the space.", "Our own script averages the atoms' charges, and gives any maximum of the density on a bond between two like atoms of a non-metal or metalloid to those atoms.", "The remaining notes are on the crystal's structure and ground state.", "r²SCAN can choose the wrong magnetic order, or give one to a crystal that really has none."], "caution": "The crystal's structure or ground state is in some doubt; see the notes after the results.", "structure": {"cell": {"a": 5.196, "b": 6.824, "c": 7.37, "alpha": 64.43, "beta": 70.61, "gamma": 73.6}, "sites": [["Ba", "2i", 0.2027, 0.2957, 0.2628], ["Cu", "2i", 0.4482, 0.7264, 0.3274], ["Al", "1a", 0, 0, 0], ["F", "2i", 0.0454, 0.7296, 0.0056], ["F", "2i", 0.1007, 0.8937, 0.2454], ["F", "2i", 0.2544, 0.4689, 0.5372], ["F", "2i", 0.323, 0.8526, 0.528], ["F", "2i", 0.3597, 1.0179, 0.8553], ["F", "2i", 0.4569, 0.4111, 0.8596]], "relaxed_in": "r²SCAN", "starting_structure": "a guess, made by putting other elements into another crystal's structure, and relaxing or resizing it with learned potentials"}, "values": {"mean_charges_e": {"Ba": 1.77, "Cu": 1.6, "Al": 2.64, "F": -0.78}, "charges_of_unlike_sites_e": {"F1": -0.87, "F2": -0.82, "F3": -0.72, "F4": -0.74, "F5": -0.82, "F6": -0.74}, "mean_basin_volumes_Å3": {"Ba": 23.2, "Cu": 7.6, "Al": 3.0, "F": 12.9}}, "ground_state": {"method": "r²SCAN", "program": "our DFT code", "energy_above_hull_meV_per_atom": 0, "magnetic_order": "antiferromagnetic", "kind_of_order_is_decided_in_this_method": false}, "notes_on_the_results": {"notes": ["The remaining notes are on the crystal's structure and ground state.", "The magnetic order is undecided, since the lowest states are too close to rank with confidence.", "Without a U, the gap in r²SCAN of a compound with moments on an open d shell can be several times too narrow."]}, "run_times": {"this_property": ["Our DFT code, r²SCAN single point with Bader charges (34 atoms, 105 k-points, spin-polarised): 68 s on 16 vCPUs (AMD EPYC)."]}}